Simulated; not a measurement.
{"formula": "Ba3CeInS6", "space_group": "R-3c", "property": "Bader charges", "method": {"name": "r²SCAN+rVV10, with Bader's analysis of the density", "program": "our DFT code", "known_error": "In our tests on over 100 crystals, our DFT code's and VASP's mean charges of an element differed by 0.01 e in the median, and by about 0.3 e at most, in perchlorates, where our DFT code's match a calculation with all the electrons."}, "notes": ["A Bader charge is not an oxidation state: in a salt it's usually smaller, and in an alloy it also counts how the atoms share the space.", "Our own script averages the atoms' charges, and gives any maximum of the density on a bond between two like atoms of a non-metal or metalloid to those atoms.", "The remaining notes are on the crystal's structure and ground state.", "r²SCAN leaves the 4f electron of trivalent Ce at the Fermi level, which can make an insulator a metal. A partly filled 4f shell has several states in r²SCAN, and a calculation can end in one that is up to 0.1 eV per atom above the lowest.", "r²SCAN+rVV10 can choose the wrong magnetic order, or give one to a crystal that really has none."], "caution": "The crystal's structure or ground state is in some doubt; see the notes after the results.", "values": {"mean_charges_e": {"Ba": 1.49, "Ce": 1.85, "In": 1.38, "S": -1.28}, "mean_basin_volumes_Å3": {"Ba": 26.4, "Ce": 21.3, "In": 14.7, "S": 30.6}}, "structure": {"cell": {"a": 12.136, "c": 14.048}, "sites": [["Ba", "18e", 0.3795, 0, 0.25], ["Ce", "6a", 0, 0, 0.25], ["In", "6b", 0, 0, 0], ["S", "36f", 0.028, 0.1866, 0.3869]], "relaxed_in": "r²SCAN+rVV10", "starting_structure": "a guess, made by putting other elements into another crystal's structure, and relaxing or resizing it with learned potentials"}, "ground_state": {"method": "r²SCAN+rVV10", "program": "our DFT code", "energy_above_hull_meV_per_atom": 0, "magnetic_order": "antiferromagnetic", "kind_of_order_is_decided_in_this_method": false}, "notes_on_the_results": {"notes": ["The remaining notes are on the crystal's structure and ground state.", "The magnetic order is undecided, since the states that were compared may fill their orbitals differently.", "Beside the open 4f shell of trivalent Ce, the gap in r²SCAN+rVV10 usually opens at the 4f levels, and one of this size was typically a third of HSE06's in our tests."]}, "run_times": {"this_property": ["Our DFT code, r²SCAN+rVV10 single point with Bader charges (22 atoms, 80 k-points, spin-polarised): 80 s on 16 vCPUs (Intel Xeon)."]}}